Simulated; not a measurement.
{"formula": "IrPSe", "space_group": "Pbca", "property": "orbital make-up of the electronic states", "method": {"name": "r²SCAN, with Löwdin's projections of the states", "program": "our DFT code", "known_error": "In our tests on 61 crystals, our DFT code and VASP agreed within 0.05 eV on a centre and 1 point on a share nine times in ten, but another choice of orbitals often changes a share by 10 to 60% of itself, and typically moves a centre by 0.1 eV, or by 0.3 for an early metal's d and 0.7 for a metal's p."}, "notes": ["Our DFT code projects the states on free atoms' orbitals, made orthogonal by Löwdin's method, and our own script averages over energy, so counts and shares are approximate.", "A shell's centre is the mean energy of the middle 80% of its filled states, over all its element's atoms, and its marks are the means around their 10% and 90% points. Its count includes its share of the bonds, so a formally empty shell has one too.", "Energies are from the valence-band top, and states are counted down to −12 eV, or −17 for P 3p and Se 4p. A shell may have gaps between its marks, so its centre is a mean and needn't be a level. Weight in a distant band can pull a mark far out, and the centre too.", "The shares of the highest filled and the lowest empty state are means over any states that are degenerate with them. Those within 0.3 eV can differ, since a flatter band nearby can outweigh that state.", "The rest of the states lies in shells that aren't named, such as most elements' outer s, or in no orbital, as between the atoms. Most metals' empty p shells aren't projected on, so their neighbours' counts and shares take in part of that weight.", "These states are calculated without spin–orbit coupling, which would split Ir 5d and Se 4p.", "The remaining notes are on the crystal's structure and ground state.", "The gap in r²SCAN is typically 20 to 30% too narrow, by our tests."], "caution": "The crystal's structure or ground state is in some doubt; see the notes after the results.", "values": {"filled_shells": {"Ir 5d": {"electrons_per_atom": 7.9, "centre_eV": -2.91, "lower_mark_eV": -5.9, "upper_mark_eV": -1.1}, "P 3p": {"electrons_per_atom": 3.3, "centre_eV": -4.16, "lower_mark_eV": -7.8, "upper_mark_eV": -1.0}, "Se 4p": {"electrons_per_atom": 4.3, "centre_eV": -4.03, "lower_mark_eV": -7.3, "upper_mark_eV": -0.9}}, "shares_within_0.3_eV_of_the_valence_band_top_percent": {"Ir 5d": 36, "Se 4p": 33, "P 3p": 23, "the rest": 8}, "shares_within_0.3_eV_of_the_conduction_band_bottom_percent": {"Ir 5d": 42, "P 3p": 18, "Se 4p": 17, "the rest": 23}, "shares_of_the_highest_filled_state_percent": {"Ir 5d": 51, "Se 4p": 30, "P 3p": 10, "the rest": 9}, "shares_of_the_lowest_empty_state_percent": {"Ir 5d": 33, "P 3p": 28, "Se 4p": 23, "the rest": 15}}, "structure": {"cell": {"a": 5.83, "b": 5.908, "c": 11.771}, "sites": [["Ir", "8c", 0.0167, 0.1843, 0.1187], ["P", "8c", 0.1208, 0.6808, 0.5666], ["Se", "8c", 0.115, 0.0829, 0.3244]], "relaxed_in": "r²SCAN", "starting_structure": "a guess, made by putting other elements into another crystal's structure, and relaxing or resizing it with learned potentials"}, "ground_state": {"method": "r²SCAN", "program": "our DFT code", "energy_above_hull_meV_per_atom": 14, "magnetic_order": "none"}, "notes_on_the_results": {"notes": ["The remaining notes are on the crystal's structure and ground state.", "The crystal lies 14 meV per atom above another structure of this formula, one from our own calculations in space group Pca2_1."]}, "run_times": {"this_property": ["Our DFT code, r²SCAN single point with density of states (24 atoms, 75 k-points, 500-point k-mesh for the density of states): 63 s on 16 vCPUs (AMD EPYC)."]}}